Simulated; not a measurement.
{"series": "Wet etching by H₃O⁺ (hydrolysis), with no further water molecules: Si–OSiH₃, with OH or OSiH₃ on the centre", "what_changes": "the number of OSiH₃ groups on the centre", "about": "These values are gathered from the members' own records, and the series may have further members that aren't given here. A pair of members is compared in the methods that have both. The methods disagree on it if two put it in opposite orders, each by more than any stated margin, and it's otherwise too close to tell if one is within that margin. Signs are counted likewise. A percentage is null where the mean size is within the margin. Agreement between methods doesn't show that they're right.", "quantities": [{"quantity": "the free-energy barrier at 25 °C, in kJ/mol, as the largest rise from the separate reactants, their complex or an intermediate", "methods_and_checks": ["Each cluster is a free molecule, whose name gives the bond that breaks after a dash, or as atoms 1 and 2 of its SMILES, and one step's rate isn't a film's etch rate. The functionals' values are def2-TZVPD single points by PySCF 2.15.1, in SMD water unless another continuum is named, on B3LYP-D4's structures, which a learned potential proposed, and with B3LYP-D4's vibrations. Any CCSD(T) is Psi4 1.11's DLPNO, with MP2's correction to the basis limit and ωB97M-V's solvation. The separate reactants are the cluster alone, and the etchant with its waters, each at 1 mol/L but for water, which is pure. Every method's barrier is along the path whose top is the lowest found by ωB97M-V, though it may start from a minimum beside that path, and every method's highest free energy is on that same path, which needn't be the lowest by the other methods. These calculations missed their check against measurements. ωB97M-V's barriers are 13 kJ/mol (17%) off on average for molecules in water, and order 49 of 53 clearly different pairs rightly, but its differences are about as far off as the measured ones are large. Against films' etch rates it's 27 kJ/mol (30%) off for Si, Ge and their compounds, and 44 (54%) too low for metals' oxides. It orders only 24 of 35 clear pairs of films rightly, and wrongly makes nitride faster than silica in dilute HF, and Ge slower than Si in H₂O₂.", "The continuum alone hydrates a small ion too weakly, so with few waters the separate reactants lie too high, by tens of kJ/mol where there are none, and the levels above them are too low. The barrier can still be much higher, with so little water to carry a proton or hydrate the group that leaves.", "Water's own path also runs in such a bath, so a barrier above water's doesn't mean that this etchant slows the step."], "members": [{"member": "Si(OH)₃–OSiH₃", "note": "Associative.", "ωB97M-V": 76.2, "PBE0-D3(BJ)": 81.4, "r²SCAN-D4": 81.7, "LC-ωPBE-D3(BJ)": 78.4, "CCSD(T)": 79.7, "ωB97M-V in C-PCM": 56.5}, {"member": "Si(OSiH₃)(OH)₂–OSiH₃", "note": "Associative.", "ωB97M-V": 74.5, "PBE0-D3(BJ)": 84.9, "r²SCAN-D4": 84.0, "LC-ωPBE-D3(BJ)": 80.5, "CCSD(T)": 78.4, "ωB97M-V in C-PCM": 57.9}], "agreement": {"margin": 4.0, "all methods": {"on_each_member's_sign": {"agree": 2, "disagree": 0}, "on_each_pair's_order": {"agree": 0, "disagree": 0, "too_close_to_tell": 1}}, "PBE0-D3(BJ) against ωB97M-V": {"on_each_member's_sign": {"agree": 2, "disagree": 0}, "on_each_pair's_order": {"agree": 0, "disagree": 0, "too_close_to_tell": 1}, "mean_difference": 7.8, "mean_absolute_difference_as_percent_of_the_mean_size": 10.4, "mean_absolute_difference_in_changes_between_members_as_percent_of_their_mean_size": null}, "r²SCAN-D4 against ωB97M-V": {"on_each_member's_sign": {"agree": 2, "disagree": 0}, "on_each_pair's_order": {"agree": 0, "disagree": 0, "too_close_to_tell": 1}, "mean_difference": 7.5, "mean_absolute_difference_as_percent_of_the_mean_size": 10.0, "mean_absolute_difference_in_changes_between_members_as_percent_of_their_mean_size": null}, "LC-ωPBE-D3(BJ) against ωB97M-V": {"on_each_member's_sign": {"agree": 2, "disagree": 0}, "on_each_pair's_order": {"agree": 0, "disagree": 0, "too_close_to_tell": 1}, "mean_difference": 4.1, "mean_absolute_difference_as_percent_of_the_mean_size": 5.4, "mean_absolute_difference_in_changes_between_members_as_percent_of_their_mean_size": null}, "CCSD(T) against ωB97M-V": {"on_each_member's_sign": {"agree": 2, "disagree": 0}, "on_each_pair's_order": {"agree": 0, "disagree": 0, "too_close_to_tell": 1}, "mean_difference": 3.7, "mean_absolute_difference_as_percent_of_the_mean_size": 4.9, "mean_absolute_difference_in_changes_between_members_as_percent_of_their_mean_size": null}, "ωB97M-V in C-PCM against ωB97M-V": {"on_each_member's_sign": {"agree": 2, "disagree": 0}, "on_each_pair's_order": {"agree": 0, "disagree": 0, "too_close_to_tell": 1}, "mean_difference": -18.2, "mean_absolute_difference_as_percent_of_the_mean_size": 24.1, "mean_absolute_difference_in_changes_between_members_as_percent_of_their_mean_size": null}}}, {"quantity": "the path's highest free energy above the separate reactants at 25 °C, in kJ/mol", "methods_and_checks": ["Each cluster is a free molecule, whose name gives the bond that breaks after a dash, or as atoms 1 and 2 of its SMILES, and one step's rate isn't a film's etch rate. The functionals' values are def2-TZVPD single points by PySCF 2.15.1, in SMD water unless another continuum is named, on B3LYP-D4's structures, which a learned potential proposed, and with B3LYP-D4's vibrations. Any CCSD(T) is Psi4 1.11's DLPNO, with MP2's correction to the basis limit and ωB97M-V's solvation. The separate reactants are the cluster alone, and the etchant with its waters, each at 1 mol/L but for water, which is pure. Every method's barrier is along the path whose top is the lowest found by ωB97M-V, though it may start from a minimum beside that path, and every method's highest free energy is on that same path, which needn't be the lowest by the other methods. These calculations missed their check against measurements. ωB97M-V's barriers are 13 kJ/mol (17%) off on average for molecules in water, and order 49 of 53 clearly different pairs rightly, but its differences are about as far off as the measured ones are large. Against films' etch rates it's 27 kJ/mol (30%) off for Si, Ge and their compounds, and 44 (54%) too low for metals' oxides. It orders only 24 of 35 clear pairs of films rightly, and wrongly makes nitride faster than silica in dilute HF, and Ge slower than Si in H₂O₂.", "The continuum alone hydrates a small ion too weakly, so with few waters the separate reactants lie too high, by tens of kJ/mol where there are none, and the levels above them are too low. The barrier can still be much higher, with so little water to carry a proton or hydrate the group that leaves.", "Water's own path also runs in such a bath, so a barrier above water's doesn't mean that this etchant slows the step."], "members": [{"member": "Si(OH)₃–OSiH₃", "ωB97M-V": 76.2, "PBE0-D3(BJ)": 76.5, "r²SCAN-D4": 79.7, "LC-ωPBE-D3(BJ)": 77.9, "CCSD(T)": 79.7, "ωB97M-V in C-PCM": 51.3}, {"member": "Si(OSiH₃)(OH)₂–OSiH₃", "ωB97M-V": 74.5, "PBE0-D3(BJ)": 77.6, "r²SCAN-D4": 79.4, "LC-ωPBE-D3(BJ)": 77.5, "CCSD(T)": 78.4, "ωB97M-V in C-PCM": 48.7}], "agreement": {"margin": 4.0, "all methods": {"on_each_member's_sign": {"agree": 2, "disagree": 0}, "on_each_pair's_order": {"agree": 0, "disagree": 0, "too_close_to_tell": 1}}, "PBE0-D3(BJ) against ωB97M-V": {"on_each_member's_sign": {"agree": 2, "disagree": 0}, "on_each_pair's_order": {"agree": 0, "disagree": 0, "too_close_to_tell": 1}, "mean_difference": 1.7, "mean_absolute_difference_as_percent_of_the_mean_size": 2.3, "mean_absolute_difference_in_changes_between_members_as_percent_of_their_mean_size": null}, "r²SCAN-D4 against ωB97M-V": {"on_each_member's_sign": {"agree": 2, "disagree": 0}, "on_each_pair's_order": {"agree": 0, "disagree": 0, "too_close_to_tell": 1}, "mean_difference": 4.2, "mean_absolute_difference_as_percent_of_the_mean_size": 5.6, "mean_absolute_difference_in_changes_between_members_as_percent_of_their_mean_size": null}, "LC-ωPBE-D3(BJ) against ωB97M-V": {"on_each_member's_sign": {"agree": 2, "disagree": 0}, "on_each_pair's_order": {"agree": 0, "disagree": 0, "too_close_to_tell": 1}, "mean_difference": 2.35, "mean_absolute_difference_as_percent_of_the_mean_size": 3.1, "mean_absolute_difference_in_changes_between_members_as_percent_of_their_mean_size": null}, "CCSD(T) against ωB97M-V": {"on_each_member's_sign": {"agree": 2, "disagree": 0}, "on_each_pair's_order": {"agree": 0, "disagree": 0, "too_close_to_tell": 1}, "mean_difference": 3.7, "mean_absolute_difference_as_percent_of_the_mean_size": 4.9, "mean_absolute_difference_in_changes_between_members_as_percent_of_their_mean_size": null}, "ωB97M-V in C-PCM against ωB97M-V": {"on_each_member's_sign": {"agree": 2, "disagree": 0}, "on_each_pair's_order": {"agree": 0, "disagree": 0, "too_close_to_tell": 1}, "mean_difference": -25.4, "mean_absolute_difference_as_percent_of_the_mean_size": 33.6, "mean_absolute_difference_in_changes_between_members_as_percent_of_their_mean_size": null}}}]}